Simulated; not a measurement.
{"material": "P4₂/mnm MnF₂(101) on R-3m CuInO₂(01-12)", "family": "junctions of semiconductors and insulators", "design": {"substrate": "CuInO2", "film": "MnF2", "fit": 1}, "method": "One abrupt interface between two stoichiometric slabs in vacuum, at 0 K, with the film strained to the substrate. Indices are on the axes of each space group's standard setting. Each crystal was relaxed beforehand in r²SCAN+rVV10 in VASP. The learned potential PET-MAD ranked its faces and endings, and with D3 chose the arrangement, and but for magnetic metals and some other magnets set the film's thinning and inner displacements and each slab's far face, which DFT holds as they are. r²SCAN+rVV10 in our DFT code (PAW, 480 eV, dipole correction) relaxed up to 6 Å on each side of the interface, and the same atoms of each slab alone, for up to three pairs of endings. The values are those of the pair with the highest work of separation less the cost of its two cuts, which is the potential's less what the bare slabs gain in DFT. Band edges are those of the unstrained bulk crystals in HSE06, plus any spin–orbit shift from r²SCAN in VASP, lined up by the atoms' potentials in each slab's middle, and followed to the interface along any field there.", "check_against_measurements": {"summary": "The valence offsets were compared with published measurements on 103 pairs, whatever face was measured, and the conduction offsets on 40, many of them derived from measured gaps. They were 0.91 and 0.93 eV off (root mean square). Half of the valence offsets were within 0.38 eV, but 19 missed by over 1 eV, and the worst by 3.9 eV. Sorted afterwards, those with a face that is said to be made neutral by a partly filled plane, or with a warning of a field, did no better than predicting no change, and those with a gap of over 6 eV were about 1.2 eV off. The work and the dipole are unchecked. About a fifth of the library was added after this comparison: most of its magnets, ordered alloys and semimetals, every crystal of over 24 atoms, and those with Pr, Nd or a noble gas.", "properties": {"valence offset": {"bar": "missed, with a mean error in a change of 0.92 eV, against a bar of 0.35 and 1.76 for predicting no change", "least_change_taken_as_resolved": "0.95 eV"}, "conduction offset": {"bar": "missed, with a mean error in a change of 0.70 eV, against a bar of 0.35 and 1.42 for predicting no change", "least_change_taken_as_resolved": "0.95 eV"}}}, "known_limit": "Our DFT code often warns that a k-mesh, which is shifted off Γ, lacks the crystal's symmetry. For 107 bulk crystals with that warning, the HSE06 gaps were within 0.1 eV of VASP's. Its effect on the slabs is untested.", "warnings": ["HSE06 can miss a magnet's gap by over 1 eV. It makes those of iron(III)'s and chromium(III)'s oxides too wide, and those of manganese(II)'s compounds too narrow.", "Nothing tests how far the two crystals would react in time, or whether this interface could be grown. Other faces, endings or oxygen contents can give very different values."], "substrate": {"formula": "CuInO2", "space_group": "R-3m", "lattice_lengths_A": [3.299, 3.299, 17.358], "face": "(01-12)", "cells_in_the_ending": 1, "outer_planes_before_relaxing": "O, CuIn at 0.6 Å, O at 1.1 Å, O at 2.7 Å", "on_the_relaxed_bare_face": "each element's outermost atom lies at a depth of 0.0 Å for O, 0.6 Å for Cu and 0.6 Å for In", "hse06_gap_eV": 1.69, "r2scan_rvv10_gap_without_spin_orbit_coupling_eV": 0.66, "spin_orbit_coupling_included": true, "bare_ionisation_energy_eV": 5.67, "bare_electron_affinity_eV": 3.98}, "film": {"formula": "MnF2", "space_group": "P4_2/mnm", "lattice_lengths_A": [4.835, 4.835, 3.29], "face": "(101)", "cells_in_the_ending": 1, "outer_planes_before_relaxing": "F₂, Mn₂ at 0.8 Å, F₂ at 1.7 Å, F₂ at 2.7 Å", "on_the_relaxed_bare_face": "each element's outermost atom lies at a depth of 0.0 Å for F and 0.7 Å for Mn", "space_group_note": "The group is that without the spins. The cell was relaxed in a magnetic order of lower symmetry.", "note": "The lattice lengths are the unstrained crystal's, and the bare levels the strained film's.", "hse06_gap_eV": 4.82, "r2scan_rvv10_gap_without_spin_orbit_coupling_eV": 2.88, "spin_orbit_coupling_included": false, "bare_ionisation_energy_eV": 6.84, "bare_electron_affinity_eV": 2.02}, "fit": "2 cells of MnF₂(101) on 3 of CuInO₂(01-12), with [10-1] along [01-1-1], in 60.3 Å² and 192 atoms; the film is strained by +4.2% and +2.4% in the plane and −3.6% along its normal", "values": {"valence_offset_eV": -1.03, "conduction_offset_eV": 2.1, "work_of_separation_J_per_m2": 0.84, "shortest_distance_across_A": 2.12, "interface_dipole_eV": 0.13, "alignment": "straddling (type I), with the lower conduction edge in CuInO₂ and the higher valence edge in CuInO₂"}, "standard_errors": {}, "definitions": {"valence_offset_eV": "The film's valence edge less the substrate's.", "conduction_offset_eV": "The film's conduction edge less the substrate's.", "work_of_separation_J_per_m2": "The energy to part the interface into two relaxed slabs, with the film still strained.", "shortest_distance_across_A": "The shortest distance between an atom of the substrate and one of the film.", "interface_dipole_eV": "How far joining raises the film's levels against the substrate's, from where a common vacuum level puts them."}, "search": ["the learned potential PET-MAD, with D3's dispersion, relaxed 32 placings, and has a work of separation of 0.96 J/m² for this one", "CuInO₂ ends, before relaxing and in one cell of its face, in O, CuIn at 0.6 Å, O at 1.1 Å, O at 2.7 Å", "MnF₂ ends, before relaxing and in one cell of its face, in F₂, Mn₂ at 0.8 Å, F₂ at 1.7 Å, F₂ at 2.7 Å", "the potential has no spin, and was given Zn in place of Mn", "in the search, magnetic MnF₂ kept its bulk's structure throughout"], "other_endings": [], "bonding": "shortest distance across 2.12 Å (Mn–O, the film's atom first); contacts within 1.17 times their covalent radii and 0.7 Å of both atoms' shortest: Mn–O 3.3 per nm² at 2.12–2.24 Å, F–In 3.3 per nm² at 2.17–2.21 Å", "magnetism": ["bulk MnF₂ is antiferromagnetic, with 4.6 µB on Mn, which came lowest from 7 collinear starts in VASP's r²SCAN before it was relaxed, by 15 meV for each magnetic atom; longer and non-collinear orders weren't tried, and the real crystal's may differ", "in our DFT code's spheres, which differ from VASP's, its magnetic atoms nearest the interface have 4.0 to 4.2 µB on Mn, against 4.1 µB on Mn at the bare face; inside the slab they have 4.2 µB on Mn", "MnF₂'s cells are counted as magnetic ones, and its slab's moments needn't cancel", "with spins started as in the bulk, the joined cell has 0.0 µB, and its parts 0.0"], "moments_of_the_structures_atoms_bohr_magnetons": [0.0, -0.0, -0.0, 0.0, 0.0, -0.0, -0.0, -0.0, 0.0, -0.0, -0.0, 0.0, 0.0, 0.0, -0.0, 0.0, -0.0, -0.0, 0.0, 0.0, 0.0, 0.0, -0.0, 0.0, -0.0, -0.0, 0.0, 0.0, -0.0, 0.0, -0.0, -0.0, -0.01, -0.01, -0.0, 0.02, 0.0, -0.0, -0.0, 0.0, 0.0, -0.0, -0.0, -0.0, 0.0, -0.0, -0.0, 0.0, 0.0, 0.0, -0.0, 0.0, -0.0, -0.0, 0.0, 0.0, 0.0, 0.0, -0.0, 0.0, -0.0, -0.0, 0.0, 0.0, 0.0, 0.0, 0.0, 0.0, -0.0, -0.01, 0.0, -0.0, 0.0, -0.0, -0.0, 0.0, 0.0, -0.0, -0.0, -0.0, 0.0, -0.0, -0.0, 0.0, 0.0, 0.0, -0.0, 0.0, -0.0, -0.0, 0.0, 0.0, 0.0, 0.0, -0.0, 0.0, -0.0, -0.0, 0.0, 0.0, 0.0, 0.0, -0.0, 0.0, -0.0, 0.0, 0.0, 0.03, 0.0, -0.0, 4.18, -4.18, -0.03, 0.03, -0.04, 0.04, 4.19, -4.19, -0.03, 0.03, -0.03, 0.03, 4.19, -4.19, -0.03, 0.03, -0.03, 0.03, 4.19, -4.19, -0.03, 0.03, -0.03, 0.03, 4.2, -4.2, -0.03, 0.03, -0.03, 0.03, 4.16, -4.2, -0.05, 0.02, -0.03, 0.02, 4.15, -4.0, -0.01, 0.0, 0.0, -0.0, 4.18, -4.18, -0.03, 0.03, -0.04, 0.04, 4.19, -4.19, -0.03, 0.03, -0.03, 0.03, 4.19, -4.19, -0.03, 0.03, -0.03, 0.03, 4.19, -4.19, -0.03, 0.03, -0.03, 0.03, 4.2, -4.19, -0.03, 0.03, -0.03, 0.03, 4.22, -4.18, -0.04, 0.03, -0.03, 0.02, 4.13, -4.02, -0.01, -0.01], "structure": {"cell_A": [[0.0, 6.091, 0.0], [-9.898, 0.0, 0.0], [0.0, 0.0, 56.0]], "symbols": "O Cu In O O Cu In O O Cu In O O Cu In O O Cu In O O Cu In O O Cu In O O Cu In O O Cu In O O Cu In O O Cu In O O Cu In O O Cu In O O Cu In O O Cu In O O Cu In O O Cu In O O Cu In O O Cu In O O Cu In O O Cu In O O Cu In O O Cu In O O Cu In O O Cu In O O Cu In O O Cu In O F F Mn Mn F F F F Mn Mn F F F F Mn Mn F F F F Mn Mn F F F F Mn Mn F F F F Mn Mn F F F F Mn Mn F F F F Mn Mn F F F F Mn Mn F F F F Mn Mn F F F F Mn Mn F F F F Mn Mn F F F F Mn Mn F F F F Mn Mn F F", "substrate_atoms": 108, "positions_from_the_learned_potential_A": [[-3.3, 0.64, 7.25], [-3.3, 5.0, 7.85], [-4.95, 1.77, 7.85], [-3.3, 3.21, 8.28], [-4.95, 1.6, 10.0], [-4.95, 5.95, 10.56], [-3.3, 2.92, 10.46], [-4.95, 4.2, 11.06], [-3.3, 2.47, 12.61], [-3.3, 0.73, 13.18], [-4.95, 3.78, 13.18], [-3.3, 5.08, 13.76], [-4.95, 3.36, 15.32], [-4.95, 1.62, 15.9], [-3.3, 4.67, 15.9], [-4.95, 5.98, 16.47], [-3.3, 4.26, 18.04], [-3.3, 2.52, 18.61], [-4.95, 5.56, 18.61], [-3.3, 0.78, 19.18], [-4.95, 5.15, 20.75], [-4.95, 3.41, 21.33], [-3.3, 0.37, 21.33], [-4.95, 1.67, 21.9], [-3.3, 6.04, 23.47], [-3.3, 4.3, 24.04], [-4.95, 1.26, 24.04], [-6.6, 2.57, 24.61], [-4.97, 0.81, 26.17], [-4.98, 5.16, 26.71], [-3.31, 2.16, 26.72], [-5.03, 3.4, 27.22], [-3.25, 1.75, 28.82], [-6.52, 0.0, 29.64], [-4.92, 3.05, 29.39], [-6.38, 4.34, 30.27], [-0.0, 0.64, 7.25], [-9.9, 5.0, 7.85], [-1.65, 1.77, 7.85], [-9.9, 3.21, 8.28], [-1.65, 1.6, 10.0], [-1.65, 5.95, 10.56], [-0.0, 2.92, 10.46], [-1.65, 4.2, 11.06], [-0.0, 2.47, 12.61], [-0.0, 0.73, 13.18], [-1.65, 3.78, 13.18], [-0.0, 5.08, 13.76], [-1.65, 3.36, 15.32], [-1.65, 1.62, 15.9], [-0.0, 4.67, 15.9], [-1.65, 5.98, 16.47], [-0.0, 4.26, 18.04], [-0.0, 2.52, 18.61], [-1.65, 5.56, 18.61], [-0.0, 0.78, 19.18], [-1.65, 5.15, 20.75], [-1.65, 3.41, 21.33], [-0.0, 0.37, 21.33], [-1.65, 1.67, 21.9], [-0.0, 6.04, 23.47], [-0.0, 4.3, 24.04], [-1.65, 1.26, 24.04], [-3.3, 2.57, 24.61], [-1.64, 0.85, 26.15], [-1.65, 5.2, 26.66], [-9.87, 2.13, 26.76], [-1.6, 3.44, 27.12], [-9.88, 1.85, 28.9], [-3.24, 6.06, 29.09], [-1.65, 3.17, 29.26], [-3.31, 4.31, 29.31], [-6.6, 0.64, 7.25], [-6.6, 5.0, 7.85], [-8.25, 1.77, 7.85], [-6.6, 3.21, 8.28], [-8.25, 1.6, 10.0], [-8.25, 5.95, 10.56], [-6.6, 2.92, 10.46], [-8.25, 4.2, 11.06], [-6.6, 2.47, 12.61], [-6.6, 0.73, 13.18], [-8.25, 3.78, 13.18], [-6.6, 5.08, 13.76], [-8.25, 3.36, 15.32], [-8.25, 1.62, 15.9], [-6.6, 4.67, 15.9], [-8.25, 5.98, 16.47], [-6.6, 4.26, 18.04], [-6.6, 2.52, 18.61], [-8.25, 5.56, 18.61], [-6.6, 0.78, 19.18], [-8.25, 5.15, 20.75], [-8.25, 3.41, 21.33], [-6.6, 0.37, 21.33], [-8.25, 1.67, 21.9], [-6.6, 6.04, 23.47], [-6.6, 4.3, 24.04], [-8.25, 1.26, 24.04], [-9.9, 2.57, 24.61], [-8.24, 0.83, 26.18], [-8.21, 5.19, 26.76], [-6.62, 2.09, 26.81], [-8.22, 3.48, 27.39], [-6.66, 1.78, 29.07], [-0.15, 0.1, 29.45], [-8.24, 3.39, 29.56], [-0.23, 4.46, 30.09], [-1.62, 2.57, 48.75], [-1.08, 5.62, 48.75], [-5.06, 3.84, 47.95], [-2.59, 0.79, 47.95], [-3.56, 5.1, 47.15], [-4.09, 2.06, 47.15], [-1.62, 0.64, 46.13], [-1.08, 3.69, 46.13], [-5.06, 1.91, 45.33], [-2.59, 4.96, 45.33], [-3.56, 3.18, 44.53], [-4.09, 0.13, 44.53], [-1.62, 4.81, 43.5], [-1.08, 1.76, 43.5], [-5.06, 6.07, 42.71], [-2.59, 3.03, 42.71], [-3.56, 1.25, 41.91], [-4.09, 4.29, 41.91], [-1.62, 2.88, 40.88], [-1.08, 5.93, 40.88], [-5.06, 4.15, 40.08], [-2.59, 1.1, 40.08], [-3.56, 5.41, 39.29], [-4.09, 2.37, 39.29], [-1.62, 0.95, 38.26], [-1.08, 4.0, 38.26], [-5.06, 2.22, 37.46], [-2.59, 5.27, 37.46], [-3.56, 3.49, 36.66], [-4.09, 0.44, 36.66], [-1.62, 5.12, 35.64], [-1.08, 2.07, 35.64], [-5.06, 0.29, 34.84], [-2.59, 3.34, 34.84], [-3.56, 1.56, 34.04], [-4.09, 4.6, 34.04], [-1.62, 3.19, 33.01], [-1.08, 0.14, 33.01], [-0.11, 4.46, 32.22], [-2.59, 1.41, 32.22], [-3.56, 5.72, 31.42], [-4.09, 2.68, 31.42], [-6.56, 2.57, 48.75], [-6.03, 5.62, 48.75], [-0.11, 3.84, 47.95], [-7.54, 0.79, 47.95], [-8.51, 5.1, 47.15], [-9.04, 2.06, 47.15], [-6.56, 0.64, 46.13], [-6.03, 3.69, 46.13], [-0.11, 1.91, 45.33], [-7.54, 4.96, 45.33], [-8.51, 3.18, 44.53], [-9.04, 0.13, 44.53], [-6.56, 4.81, 43.5], [-6.03, 1.76, 43.5], [-0.11, 6.07, 42.71], [-7.54, 3.03, 42.71], [-8.51, 1.25, 41.91], [-9.04, 4.29, 41.91], [-6.56, 2.88, 40.88], [-6.03, 5.93, 40.88], [-0.11, 4.15, 40.08], [-7.54, 1.1, 40.08], [-8.51, 5.41, 39.29], [-9.04, 2.37, 39.29], [-6.56, 0.95, 38.26], [-6.03, 4.0, 38.26], [-0.11, 2.22, 37.46], [-7.54, 5.27, 37.46], [-8.51, 3.49, 36.66], [-9.04, 0.44, 36.66], [-6.56, 5.12, 35.64], [-6.03, 2.07, 35.64], [-0.11, 0.29, 34.84], [-7.54, 3.34, 34.84], [-8.51, 1.56, 34.04], [-9.04, 4.6, 34.04], [-6.56, 3.19, 33.01], [-6.03, 0.14, 33.01], [-5.06, 4.46, 32.22], [-7.54, 1.41, 32.22], [-8.51, 5.72, 31.42], [-9.04, 2.68, 31.42]], "relaxed_positions_A": [[-3.3, 0.64, 7.25], [-3.3, 5.0, 7.85], [-4.95, 1.77, 7.85], [-3.3, 3.21, 8.28], [-4.95, 1.6, 10.0], [-4.95, 5.95, 10.56], [-3.3, 2.92, 10.46], [-4.95, 4.2, 11.06], [-3.3, 2.47, 12.61], [-3.3, 0.73, 13.18], [-4.95, 3.78, 13.18], [-3.3, 5.08, 13.76], [-4.95, 3.36, 15.32], [-4.95, 1.62, 15.9], [-3.3, 4.67, 15.9], [-4.95, 5.98, 16.47], [-3.3, 4.26, 18.04], [-3.3, 2.52, 18.61], [-4.95, 5.56, 18.61], [-3.3, 0.78, 19.18], [-4.95, 5.15, 20.75], [-4.95, 3.41, 21.33], [-3.3, 0.37, 21.33], [-4.95, 1.67, 21.9], [-3.3, 6.04, 23.47], [-3.3, 4.3, 24.04], [-4.95, 1.26, 24.04], [-6.6, 2.57, 24.61], [-4.96, 0.83, 26.18], [-4.95, 5.18, 26.73], [-3.3, 2.13, 26.73], [-4.96, 3.43, 27.28], [-3.23, 1.75, 28.87], [-6.54, 0.02, 29.52], [-4.89, 3.08, 29.42], [-6.45, 4.38, 30.18], [-0.0, 0.64, 7.25], [-9.9, 5.0, 7.85], [-1.65, 1.77, 7.85], [-9.9, 3.21, 8.28], [-1.65, 1.6, 10.0], [-1.65, 5.95, 10.56], [-0.0, 2.92, 10.46], [-1.65, 4.2, 11.06], [0.0, 2.47, 12.61], [0.0, 0.73, 13.18], [-1.65, 3.78, 13.18], [0.0, 5.08, 13.76], [-1.65, 3.36, 15.32], [-1.65, 1.62, 15.9], [0.0, 4.67, 15.9], [-1.65, 5.98, 16.47], [0.0, 4.26, 18.04], [0.0, 2.52, 18.61], [-1.65, 5.56, 18.61], [0.0, 0.78, 19.18], [-1.65, 5.15, 20.75], [-1.65, 3.41, 21.33], [0.0, 0.37, 21.33], [-1.65, 1.67, 21.9], [0.0, 6.04, 23.47], [0.0, 4.3, 24.04], [-1.65, 1.26, 24.04], [-3.3, 2.57, 24.61], [-1.62, 0.86, 26.16], [-1.64, 5.21, 26.66], [-9.87, 2.16, 26.75], [-1.63, 3.46, 27.17], [-9.88, 1.89, 28.91], [-3.2, 6.06, 29.27], [-1.64, 3.22, 29.28], [-3.26, 4.34, 29.81], [-6.6, 0.64, 7.25], [-6.6, 5.0, 7.85], [-8.25, 1.77, 7.85], [-6.6, 3.21, 8.28], [-8.25, 1.6, 10.0], [-8.25, 5.95, 10.56], [-6.6, 2.92, 10.46], [-8.25, 4.2, 11.06], [-6.6, 2.47, 12.61], [-6.6, 0.73, 13.18], [-8.25, 3.78, 13.18], [-6.6, 5.08, 13.76], [-8.25, 3.36, 15.32], [-8.25, 1.62, 15.9], [-6.6, 4.67, 15.9], [-8.25, 5.98, 16.47], [-6.6, 4.26, 18.04], [-6.6, 2.52, 18.61], [-8.25, 5.56, 18.61], [-6.6, 0.78, 19.18], [-8.25, 5.15, 20.75], [-8.25, 3.41, 21.33], [-6.6, 0.37, 21.33], [-8.25, 1.67, 21.9], [-6.6, 6.04, 23.47], [-6.6, 4.3, 24.04], [-8.25, 1.26, 24.04], [-9.9, 2.57, 24.61], [-8.23, 0.86, 26.19], [-8.22, 5.21, 26.74], [-6.6, 2.13, 26.78], [-8.21, 3.49, 27.34], [-6.62, 1.8, 29.01], [-0.09, 0.12, 29.37], [-8.22, 3.29, 29.5], [-0.09, 4.47, 29.98], [-1.76, 2.59, 48.78], [-1.22, 5.64, 48.78], [-5.2, 3.86, 47.99], [-2.73, 0.81, 47.99], [-3.7, 5.12, 47.19], [-4.23, 2.08, 47.19], [-1.76, 0.66, 46.16], [-1.22, 3.71, 46.16], [-5.2, 1.93, 45.36], [-2.73, 4.97, 45.36], [-3.7, 3.19, 44.57], [-4.23, 0.15, 44.57], [-1.76, 4.83, 43.54], [-1.22, 1.78, 43.54], [-5.2, 6.09, 42.74], [-2.73, 3.05, 42.74], [-3.7, 1.27, 41.94], [-4.23, 4.31, 41.94], [-1.76, 2.9, 40.92], [-1.22, 5.95, 40.92], [-5.2, 4.17, 40.12], [-2.73, 1.12, 40.12], [-3.7, 5.43, 39.32], [-4.23, 2.39, 39.32], [-1.76, 0.97, 38.29], [-1.22, 4.02, 38.29], [-5.2, 2.24, 37.5], [-2.73, 5.28, 37.5], [-3.7, 3.5, 36.7], [-4.23, 0.46, 36.7], [-1.79, 5.16, 35.6], [-1.22, 2.12, 35.6], [-5.15, 0.26, 34.89], [-2.71, 3.41, 34.8], [-3.66, 1.61, 34.18], [-4.25, 4.59, 34.05], [-1.77, 3.16, 32.72], [-1.28, 0.18, 32.91], [-0.15, 4.56, 32.1], [-2.87, 1.42, 32.28], [-4.06, 6.06, 31.72], [-4.51, 2.62, 31.55], [-6.71, 2.59, 48.78], [-6.17, 5.64, 48.78], [-0.25, 3.86, 47.99], [-7.68, 0.81, 47.99], [-8.65, 5.12, 47.19], [-9.18, 2.08, 47.19], [-6.71, 0.66, 46.16], [-6.17, 3.71, 46.16], [-0.25, 1.93, 45.36], [-7.68, 4.97, 45.36], [-8.65, 3.19, 44.57], [-9.18, 0.15, 44.57], [-6.71, 4.83, 43.54], [-6.17, 1.78, 43.54], [-0.25, 6.09, 42.74], [-7.68, 3.05, 42.74], [-8.65, 1.27, 41.94], [-9.18, 4.31, 41.94], [-6.71, 2.9, 40.92], [-6.17, 5.95, 40.92], [-0.25, 4.17, 40.12], [-7.68, 1.12, 40.12], [-8.65, 5.43, 39.32], [-9.18, 2.39, 39.32], [-6.71, 0.97, 38.29], [-6.17, 4.02, 38.29], [-0.25, 2.24, 37.5], [-7.68, 5.28, 37.5], [-8.65, 3.5, 36.7], [-9.18, 0.46, 36.7], [-6.69, 5.1, 35.67], [-6.18, 2.04, 35.65], [-0.29, 0.32, 34.82], [-7.68, 3.39, 34.88], [-8.69, 1.63, 34.17], [-9.27, 4.61, 34.08], [-6.68, 3.2, 33.08], [-6.26, 0.09, 33.16], [-5.35, 4.54, 32.12], [-7.59, 1.4, 32.43], [-8.58, 5.95, 31.7], [-8.79, 2.77, 31.52]], "largest_force_eV_per_A": 0.034}, "run_times": ["structure search with the learned potential PET-MAD and D3 (192 atoms): 300 s on 16 vCPUs (Intel Xeon).", "r²SCAN+rVV10 potentials and edges of a bulk crystal in our DFT code, 2 runs (4 to 6 atoms): 5 to 6 s each on 16 vCPUs (AMD EPYC).", "HSE06 band edges of a bulk crystal in our DFT code, 2 runs (4 to 6 atoms): 9 to 20 s each on 16 vCPUs (AMD EPYC, Intel Xeon).", "r²SCAN+rVV10 relaxation of a slab in our DFT code (192 atoms): 2,486 s on 60 vCPUs (Intel Xeon).", "r²SCAN+rVV10 single point of a slab in our DFT code (192 atoms): 201 s on 60 vCPUs (Intel Xeon).", "r²SCAN+rVV10 relaxation of a slab in our DFT code, 2 runs (84 to 108 atoms): 177 to 448 s each on 16 vCPUs (Intel Xeon).", "r²SCAN+rVV10 single point of a slab in our DFT code, 2 runs (84 to 108 atoms): 93 to 110 s each on 16 vCPUs (Intel Xeon)."]}